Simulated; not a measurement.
{"material": "P-3m1 La₂O₃(0001) on I4₁/amd TiO₂(101)", "family": "junctions of semiconductors and insulators", "design": {"substrate": "TiO2 I4_1/amd", "film": "La2O3", "fit": 1}, "method": "One abrupt interface between two stoichiometric slabs in vacuum, at 0 K, with the film strained to the substrate. Indices are on the axes of each space group's standard setting. Each crystal was relaxed beforehand in r²SCAN+rVV10 in VASP. The learned potential PET-MAD ranked its faces and endings, and with D3 chose the arrangement, and but for magnetic metals and some other magnets set the film's thinning and inner displacements and each slab's far face, which DFT holds as they are. r²SCAN+rVV10 in our DFT code (PAW, 480 eV, dipole correction) relaxed up to 6 Å on each side of the interface, and the same atoms of each slab alone, for up to three pairs of endings. The values are those of the pair with the highest work of separation less the cost of its two cuts, which is the potential's less what the bare slabs gain in DFT. Band edges are those of the unstrained bulk crystals in HSE06, plus any spin–orbit shift from r²SCAN in VASP, lined up by the atoms' potentials in each slab's middle, and followed to the interface along any field there.", "check_against_measurements": {"summary": "The valence offsets were compared with published measurements on 103 pairs, whatever face was measured, and the conduction offsets on 40, many of them derived from measured gaps. They were 0.91 and 0.93 eV off (root mean square). Half of the valence offsets were within 0.38 eV, but 19 missed by over 1 eV, and the worst by 3.9 eV. Sorted afterwards, those with a face that is said to be made neutral by a partly filled plane, or with a warning of a field, did no better than predicting no change, and those with a gap of over 6 eV were about 1.2 eV off. The work and the dipole are unchecked. About a fifth of the library was added after this comparison: most of its magnets, ordered alloys and semimetals, every crystal of over 24 atoms, and those with Pr, Nd or a noble gas.", "properties": {"valence offset": {"bar": "missed, with a mean error in a change of 0.92 eV, against a bar of 0.35 and 1.76 for predicting no change", "least_change_taken_as_resolved": "0.95 eV"}, "conduction offset": {"bar": "missed, with a mean error in a change of 0.70 eV, against a bar of 0.35 and 1.42 for predicting no change", "least_change_taken_as_resolved": "0.95 eV"}}}, "known_limit": "Our DFT code often warns that a k-mesh, which is shifted off Γ, lacks the crystal's symmetry. For 107 bulk crystals with that warning, the HSE06 gaps were within 0.1 eV of VASP's. Its effect on the slabs is untested.", "warnings": ["Nothing tests how far the two crystals would react in time, or whether this interface could be grown. Other faces, endings or oxygen contents can give very different values."], "caution": "Some of these results are doubtful; see the notes after them.", "substrate": {"formula": "TiO2", "space_group": "I4_1/amd", "lattice_lengths_A": [3.785, 3.785, 9.516], "face": "(101)", "cells_in_the_ending": 1, "outer_planes_before_relaxing": "O, TiO at 0.8 Å, TiO at 1.5 Å, O at 2.3 Å", "on_the_relaxed_bare_face": "each element's outermost atom lies at a depth of 0.0 Å for O and 0.8 Å for Ti", "hse06_gap_eV": 3.59, "r2scan_rvv10_gap_without_spin_orbit_coupling_eV": 2.48, "spin_orbit_coupling_included": false, "bare_ionisation_energy_eV": 8.53, "bare_electron_affinity_eV": 4.94}, "film": {"formula": "La2O3", "space_group": "P-3m1", "lattice_lengths_A": [3.924, 3.924, 6.077], "face": "(0001)", "cells_in_the_ending": 1, "outer_planes_before_relaxing": "O, La at 0.7 Å, O at 2.1 Å", "on_the_relaxed_bare_face": "each element's outermost atom lies at a depth of 0.0 Å for O and 0.6 Å for La", "note": "The lattice lengths are the unstrained crystal's, and the bare levels the strained film's.", "hse06_gap_eV": 5.27, "r2scan_rvv10_gap_without_spin_orbit_coupling_eV": 4.18, "spin_orbit_coupling_included": true, "bare_ionisation_energy_eV": 6.53, "bare_electron_affinity_eV": 1.26}, "fit": "6 cells of La₂O₃(0001) on 4 of TiO₂(101), with [11-20] along [010], in 77.5 Å² and 234 atoms; the film is strained by +0.5% and −3.5% in the plane and +2.2% along its normal", "values": {"valence_offset_eV": 0.59, "conduction_offset_eV": 2.27, "work_of_separation_J_per_m2": 1.61, "shortest_distance_across_A": 1.84, "interface_dipole_eV": -1.42, "alignment": "staggered (type II), with the lower conduction edge in TiO₂ and the higher valence edge in La₂O₃"}, "standard_errors": {}, "definitions": {"valence_offset_eV": "The film's valence edge less the substrate's.", "conduction_offset_eV": "The film's conduction edge less the substrate's.", "work_of_separation_J_per_m2": "The energy to part the interface into two relaxed slabs, with the film still strained.", "shortest_distance_across_A": "The shortest distance between an atom of the substrate and one of the film.", "interface_dipole_eV": "How far joining raises the film's levels against the substrate's, from where a common vacuum level puts them."}, "search": ["the learned potential PET-MAD, with D3's dispersion, relaxed 32 placings, and has a work of separation of 1.77 J/m² for this one", "TiO₂ ends, before relaxing and in one cell of its face, in O, TiO at 0.8 Å, TiO at 1.5 Å, O at 2.3 Å", "La₂O₃ ends, before relaxing and in one cell of its face, in O, La at 0.7 Å, O at 2.1 Å"], "other_endings": [], "bonding": "shortest distance across 1.84 Å (O–Ti, the film's atom first); contacts within 1.17 times their covalent radii and 0.7 Å of both atoms' shortest: O–Ti 5.2 per nm² at 1.84–1.90 Å, La–O 15.5 per nm² at 2.52–3.05 Å", "structure": {"cell_A": [[3.785, 0.0, 0.0], [0.0, 20.483, 0.0], [0.0, 0.0, 51.2]], "symbols": "O Ti O O Ti O O Ti O O Ti O O Ti O O Ti O O Ti O O Ti O O Ti O O Ti O O Ti O O Ti O O Ti O O Ti O O Ti O O Ti O O Ti O O Ti O O Ti O O Ti O O Ti O O Ti O O Ti O O Ti O O Ti O O Ti O O Ti O O Ti O O Ti O O Ti O O Ti O O Ti O O Ti O O Ti O O Ti O O Ti O O Ti O O Ti O O Ti O O Ti O O Ti O O Ti O O Ti O O Ti O O Ti O O Ti O O Ti O O Ti O O La O La O O La O La O O La O La O O La O La O O La O La O O La O La O O La O La O O La O La O O La O La O O La O La O O La O La O O La O La O O La O La O O La O La O O La O La O O La O La O O La O La O O La O La O", "substrate_atoms": 144, "positions_from_the_learned_potential_A": [[3.78, 0.95, 6.52], [3.78, 2.56, 7.37], [1.89, 3.06, 7.15], [3.78, 4.52, 7.92], [1.88, 4.89, 7.94], [3.78, 1.63, 8.88], [1.89, 4.5, 9.98], [0.0, 1.14, 10.78], [1.89, 1.54, 10.9], [3.79, 3.02, 11.46], [1.89, 3.39, 11.6], [3.79, 0.11, 12.34], [1.89, 3.05, 13.51], [1.89, 4.9, 14.24], [1.89, 0.14, 14.39], [3.79, 1.62, 14.98], [1.89, 1.99, 15.12], [1.89, 3.83, 15.85], [1.89, 1.65, 17.03], [1.89, 3.5, 17.76], [3.79, 3.86, 17.91], [3.79, 0.22, 18.49], [1.89, 0.59, 18.64], [1.89, 2.43, 19.37], [1.89, 0.25, 20.54], [1.89, 2.1, 21.28], [0.02, 2.48, 21.42], [1.92, 3.95, 22.01], [0.02, 4.31, 22.12], [1.98, 1.02, 22.84], [0.09, 3.95, 24.05], [2.06, 0.68, 24.76], [0.15, 1.07, 24.81], [2.06, 2.55, 25.58], [0.18, 2.84, 25.71], [0.06, 4.6, 26.5], [1.89, 6.07, 6.52], [1.89, 7.68, 7.37], [3.78, 8.18, 7.15], [1.89, 9.64, 7.92], [3.78, 10.01, 7.94], [1.89, 6.75, 8.88], [3.78, 9.62, 9.98], [1.9, 6.26, 10.78], [0.0, 6.66, 10.9], [1.89, 8.14, 11.46], [3.79, 8.51, 11.6], [1.89, 5.23, 12.34], [3.79, 8.17, 13.51], [3.79, 10.02, 14.24], [3.79, 5.26, 14.39], [1.89, 6.74, 14.98], [3.79, 7.11, 15.12], [3.79, 8.95, 15.85], [3.79, 6.77, 17.03], [3.79, 8.62, 17.76], [1.89, 8.99, 17.91], [1.89, 5.34, 18.49], [3.79, 5.71, 18.64], [3.79, 7.55, 19.37], [3.79, 5.38, 20.54], [3.79, 7.22, 21.28], [1.89, 7.57, 21.44], [3.78, 9.05, 22.0], [1.89, 9.43, 22.13], [0.0, 6.15, 22.92], [1.9, 9.09, 24.05], [0.03, 5.69, 24.78], [1.92, 6.13, 25.01], [0.03, 7.57, 25.69], [1.88, 8.04, 25.7], [1.68, 9.97, 26.37], [3.78, 11.19, 6.52], [3.78, 12.8, 7.37], [1.89, 13.3, 7.15], [3.78, 14.76, 7.92], [1.88, 15.13, 7.94], [3.78, 11.87, 8.88], [1.89, 14.74, 9.98], [0.0, 11.38, 10.78], [1.89, 11.78, 10.9], [3.79, 13.26, 11.46], [1.89, 13.63, 11.6], [3.79, 10.35, 12.34], [1.89, 13.29, 13.51], [1.89, 15.14, 14.24], [1.89, 10.38, 14.39], [3.79, 11.86, 14.98], [1.89, 12.23, 15.12], [1.89, 14.07, 15.85], [1.89, 11.9, 17.03], [1.89, 13.74, 17.76], [3.79, 14.11, 17.91], [3.79, 10.46, 18.49], [1.89, 10.83, 18.64], [1.89, 12.67, 19.37], [1.89, 10.5, 20.54], [1.89, 12.34, 21.28], [3.76, 12.72, 21.42], [1.87, 14.19, 22.01], [3.77, 14.55, 22.13], [1.8, 11.26, 22.84], [3.7, 14.19, 24.05], [1.74, 10.92, 24.76], [3.64, 11.31, 24.81], [1.73, 12.79, 25.58], [3.61, 13.08, 25.71], [3.73, 14.85, 26.5], [1.89, 16.31, 6.52], [1.89, 17.92, 7.37], [3.78, 18.42, 7.15], [1.89, 19.88, 7.92], [3.78, 20.26, 7.94], [1.89, 16.99, 8.88], [3.78, 19.86, 9.98], [1.9, 16.5, 10.78], [0.0, 16.9, 10.9], [1.89, 18.38, 11.46], [3.79, 18.75, 11.6], [1.89, 15.47, 12.34], [3.79, 18.42, 13.51], [3.79, 20.26, 14.24], [3.79, 15.51, 14.39], [1.89, 16.98, 14.98], [3.79, 17.35, 15.12], [3.79, 19.19, 15.85], [3.79, 17.02, 17.03], [3.79, 18.86, 17.76], [1.89, 19.23, 17.91], [1.89, 15.58, 18.49], [3.79, 15.95, 18.64], [3.79, 17.79, 19.37], [3.79, 15.62, 20.54], [3.79, 17.46, 21.28], [1.9, 17.81, 21.44], [0.01, 19.3, 22.0], [1.9, 19.67, 22.13], [3.78, 16.39, 22.92], [1.89, 19.33, 24.05], [3.77, 15.93, 24.78], [1.87, 16.37, 25.01], [3.76, 17.81, 25.69], [1.91, 18.29, 25.7], [2.1, 20.21, 26.37], [2.85, 2.56, 44.68], [0.95, 1.38, 44.02], [2.85, 0.35, 42.45], [2.84, 2.69, 40.92], [0.95, 1.5, 40.23], [2.84, 2.7, 38.46], [0.95, 1.51, 37.78], [2.84, 0.41, 36.24], [2.84, 2.71, 34.71], [0.95, 1.53, 34.03], [2.67, 2.71, 32.3], [0.79, 1.56, 31.56], [2.17, 0.68, 29.52], [2.17, 3.08, 28.51], [0.24, 2.04, 27.43], [0.95, 5.98, 44.68], [2.84, 4.79, 44.02], [0.95, 3.76, 42.45], [0.95, 6.1, 40.92], [2.84, 4.92, 40.23], [0.95, 6.11, 38.46], [2.84, 4.93, 37.78], [0.95, 3.82, 36.24], [0.95, 6.13, 34.71], [2.84, 4.94, 34.03], [0.95, 6.14, 32.13], [2.87, 4.89, 31.52], [0.34, 3.35, 30.01], [0.19, 6.42, 28.24], [2.13, 5.38, 29.2], [2.85, 9.39, 44.68], [0.95, 8.21, 44.02], [2.85, 7.18, 42.45], [2.84, 9.52, 40.92], [0.95, 8.33, 40.23], [2.84, 9.53, 38.46], [0.95, 8.34, 37.78], [2.84, 7.24, 36.24], [2.84, 9.54, 34.71], [0.95, 8.36, 34.03], [3.11, 9.59, 32.25], [1.24, 8.4, 31.49], [3.52, 8.17, 29.79], [3.42, 9.96, 28.2], [2.01, 7.82, 27.53], [0.95, 12.8, 44.68], [2.84, 11.62, 44.02], [0.95, 10.59, 42.45], [0.95, 12.93, 40.92], [2.84, 11.75, 40.23], [0.95, 12.94, 38.46], [2.84, 11.75, 37.78], [0.95, 10.65, 36.24], [0.95, 12.95, 34.71], [2.84, 11.77, 34.03], [1.12, 12.95, 32.3], [3.0, 11.8, 31.56], [1.62, 10.92, 29.52], [1.62, 13.32, 28.51], [3.55, 12.28, 27.43], [2.85, 16.22, 44.68], [0.95, 15.03, 44.02], [2.85, 14.0, 42.45], [2.84, 16.34, 40.92], [0.95, 15.16, 40.23], [2.84, 16.35, 38.46], [0.95, 15.17, 37.78], [2.84, 14.06, 36.24], [2.84, 16.37, 34.71], [0.95, 15.18, 34.03], [2.84, 16.38, 32.13], [0.92, 15.13, 31.52], [3.45, 13.59, 30.02], [3.6, 16.66, 28.24], [1.66, 15.62, 29.2], [0.95, 19.63, 44.68], [2.84, 18.45, 44.02], [0.95, 17.42, 42.45], [0.95, 19.76, 40.92], [2.84, 18.57, 40.23], [0.95, 19.77, 38.46], [2.84, 18.58, 37.78], [0.95, 17.48, 36.24], [0.95, 19.78, 34.71], [2.84, 18.6, 34.03], [0.69, 19.84, 32.25], [2.55, 18.64, 31.49], [0.27, 18.42, 29.79], [0.36, 20.2, 28.2], [1.78, 18.07, 27.53]], "relaxed_positions_A": [[3.78, 0.95, 6.52], [3.78, 2.56, 7.37], [1.89, 3.06, 7.15], [3.78, 4.52, 7.92], [1.88, 4.89, 7.94], [3.78, 1.63, 8.88], [1.89, 4.5, 9.98], [0.0, 1.14, 10.78], [1.89, 1.54, 10.9], [3.79, 3.02, 11.46], [1.89, 3.39, 11.6], [3.79, 0.11, 12.34], [1.89, 3.05, 13.51], [1.89, 4.9, 14.24], [1.89, 0.14, 14.39], [3.79, 1.62, 14.98], [1.89, 1.99, 15.12], [1.89, 3.83, 15.85], [1.89, 1.65, 17.03], [1.89, 3.5, 17.76], [3.79, 3.86, 17.91], [3.79, 0.22, 18.49], [1.89, 0.59, 18.64], [1.89, 2.43, 19.37], [1.89, 0.25, 20.54], [1.89, 2.1, 21.28], [0.02, 2.48, 21.41], [1.92, 3.95, 22.01], [0.02, 4.31, 22.14], [1.98, 1.03, 22.84], [0.08, 3.97, 24.05], [2.05, 0.71, 24.77], [0.14, 1.09, 24.81], [2.04, 2.56, 25.59], [0.16, 2.86, 25.71], [0.05, 4.63, 26.5], [1.89, 6.07, 6.52], [1.89, 7.68, 7.37], [3.78, 8.18, 7.15], [1.89, 9.64, 7.92], [3.78, 10.01, 7.94], [1.89, 6.75, 8.88], [3.78, 9.62, 9.98], [1.9, 6.26, 10.78], [0.0, 6.66, 10.9], [1.89, 8.14, 11.46], [3.79, 8.51, 11.6], [1.89, 5.23, 12.34], [3.79, 8.17, 13.51], [3.79, 10.02, 14.24], [3.79, 5.26, 14.39], [1.89, 6.74, 14.98], [3.79, 7.11, 15.12], [3.79, 8.95, 15.85], [3.79, 6.77, 17.03], [3.79, 8.62, 17.76], [1.89, 8.99, 17.91], [1.89, 5.34, 18.49], [3.79, 5.71, 18.64], [3.79, 7.55, 19.37], [3.79, 5.38, 20.54], [3.79, 7.22, 21.28], [1.89, 7.58, 21.42], [3.78, 9.05, 22.0], [1.89, 9.43, 22.15], [0.0, 6.16, 22.91], [1.89, 9.11, 24.06], [0.02, 5.72, 24.79], [1.92, 6.16, 25.01], [0.03, 7.59, 25.71], [1.88, 8.06, 25.71], [1.71, 9.98, 26.38], [3.78, 11.19, 6.52], [3.78, 12.8, 7.37], [1.89, 13.3, 7.15], [3.78, 14.76, 7.92], [1.88, 15.13, 7.94], [3.78, 11.87, 8.88], [1.89, 14.74, 9.98], [0.0, 11.38, 10.78], [1.89, 11.78, 10.9], [3.79, 13.26, 11.46], [1.89, 13.63, 11.6], [3.79, 10.35, 12.34], [1.89, 13.29, 13.51], [1.89, 15.14, 14.24], [1.89, 10.38, 14.39], [3.79, 11.86, 14.98], [1.89, 12.23, 15.12], [1.89, 14.07, 15.85], [1.89, 11.9, 17.03], [1.89, 13.74, 17.76], [3.79, 14.11, 17.91], [3.79, 10.46, 18.49], [1.89, 10.83, 18.64], [1.89, 12.67, 19.37], [1.89, 10.5, 20.54], [1.89, 12.34, 21.28], [3.76, 12.72, 21.41], [1.87, 14.19, 22.01], [3.76, 14.55, 22.14], [1.81, 11.27, 22.84], [3.71, 14.21, 24.05], [1.74, 10.95, 24.77], [3.65, 11.33, 24.81], [1.74, 12.81, 25.59], [3.62, 13.1, 25.71], [3.74, 14.87, 26.5], [1.89, 16.31, 6.52], [1.89, 17.92, 7.37], [3.78, 18.42, 7.15], [1.89, 19.88, 7.92], [3.78, 20.26, 7.94], [1.89, 16.99, 8.88], [3.78, 19.86, 9.98], [1.9, 16.5, 10.78], [0.0, 16.9, 10.9], [1.89, 18.38, 11.46], [3.79, 18.75, 11.6], [1.89, 15.47, 12.34], [3.79, 18.42, 13.51], [3.79, 20.26, 14.24], [3.79, 15.51, 14.39], [1.89, 16.98, 14.98], [3.79, 17.35, 15.12], [3.79, 19.19, 15.85], [3.79, 17.02, 17.03], [3.79, 18.86, 17.76], [1.89, 19.23, 17.91], [1.89, 15.58, 18.49], [3.79, 15.95, 18.64], [3.79, 17.79, 19.37], [3.79, 15.62, 20.54], [3.79, 17.46, 21.28], [1.9, 17.82, 21.42], [0.01, 19.3, 22.0], [1.9, 19.67, 22.15], [3.78, 16.4, 22.91], [1.89, 19.35, 24.06], [3.77, 15.96, 24.79], [1.87, 16.4, 25.01], [3.76, 17.83, 25.71], [1.9, 18.3, 25.71], [2.08, 20.22, 26.38], [2.84, 2.57, 44.73], [0.95, 1.38, 44.07], [2.85, 0.36, 42.5], [2.84, 2.7, 40.97], [0.95, 1.51, 40.28], [2.84, 2.7, 38.51], [0.95, 1.52, 37.83], [2.84, 0.42, 36.29], [2.84, 2.72, 34.76], [0.95, 1.54, 34.08], [2.67, 2.72, 32.33], [0.79, 1.57, 31.61], [2.16, 0.69, 29.53], [2.16, 3.09, 28.53], [0.23, 2.07, 27.43], [0.95, 5.98, 44.73], [2.84, 4.8, 44.07], [0.95, 3.77, 42.5], [0.95, 6.11, 40.97], [2.84, 4.93, 40.28], [0.95, 6.12, 38.51], [2.84, 4.93, 37.83], [0.95, 3.83, 36.29], [0.95, 6.13, 34.76], [2.84, 4.95, 34.08], [0.94, 6.15, 32.15], [2.86, 4.9, 31.55], [0.34, 3.36, 30.04], [0.17, 6.44, 28.26], [2.11, 5.4, 29.21], [2.84, 9.4, 44.73], [0.95, 8.21, 44.07], [2.85, 7.18, 42.5], [2.84, 9.52, 40.97], [0.95, 8.34, 40.28], [2.84, 9.53, 38.51], [0.95, 8.35, 37.83], [2.84, 7.24, 36.29], [2.84, 9.55, 34.76], [0.95, 8.36, 34.08], [3.1, 9.6, 32.28], [1.24, 8.41, 31.53], [3.52, 8.19, 29.81], [3.46, 9.97, 28.22], [1.99, 7.85, 27.54], [0.95, 12.81, 44.73], [2.84, 11.63, 44.07], [0.95, 10.6, 42.5], [0.95, 12.94, 40.97], [2.84, 11.75, 40.28], [0.95, 12.95, 38.51], [2.84, 11.76, 37.83], [0.95, 10.66, 36.29], [0.95, 12.96, 34.76], [2.84, 11.78, 34.08], [1.12, 12.96, 32.33], [3.0, 11.81, 31.61], [1.63, 10.93, 29.53], [1.63, 13.33, 28.53], [3.56, 12.31, 27.43], [2.84, 16.23, 44.73], [0.95, 15.04, 44.07], [2.85, 14.01, 42.5], [2.84, 16.35, 40.97], [0.95, 15.17, 40.28], [2.84, 16.36, 38.51], [0.95, 15.18, 37.83], [2.84, 14.07, 36.29], [2.84, 16.38, 34.76], [0.95, 15.19, 34.08], [2.85, 16.4, 32.15], [0.93, 15.15, 31.55], [3.45, 13.6, 30.04], [3.62, 16.68, 28.26], [1.67, 15.64, 29.21], [0.95, 19.64, 44.73], [2.84, 18.45, 44.07], [0.95, 17.43, 42.5], [0.95, 19.76, 40.97], [2.84, 18.58, 40.28], [0.95, 19.77, 38.51], [2.84, 18.59, 37.83], [0.95, 17.48, 36.29], [0.95, 19.79, 34.76], [2.84, 18.6, 34.08], [0.69, 19.85, 32.28], [2.55, 18.65, 31.53], [0.27, 18.44, 29.81], [0.32, 20.21, 28.22], [1.8, 18.09, 27.54]], "largest_force_eV_per_A": 0.059}, "notes_on_the_results": {"warnings": ["The joined cell has rearranged, moving an atom of O in La₂O₃ by 1.6 Å, and another search could end elsewhere."]}, "run_times": ["structure search with the learned potential PET-MAD and D3 (234 atoms): 963 s on 16 vCPUs (AMD EPYC).", "r²SCAN+rVV10 potentials and edges of a bulk crystal in our DFT code, 2 runs (5 to 6 atoms): 6 to 7 s each on 16 vCPUs (AMD EPYC, Intel Xeon).", "HSE06 band edges of a bulk crystal in our DFT code, 2 runs (5 to 6 atoms): 7 to 8 s each on 16 vCPUs (AMD EPYC).", "r²SCAN+rVV10 relaxation of a slab in our DFT code, 3 runs (90 to 234 atoms): 64 to 1,276 s each on 16 vCPUs (AMD EPYC, Intel Xeon).", "r²SCAN+rVV10 single point of a slab in our DFT code (234 atoms): 384 s on 60 vCPUs (Intel Xeon).", "r²SCAN+rVV10 single point of a slab in our DFT code, 2 runs (90 to 144 atoms): 79 to 112 s each on 16 vCPUs (Intel Xeon)."]}